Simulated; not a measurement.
{"material": "Fm-3m SrCl₂(110) on Fddd SrN₆(011)", "family": "junctions of semiconductors and insulators", "design": {"substrate": "SrN6", "film": "SrCl2", "fit": 1}, "method": "One abrupt interface between two stoichiometric slabs in vacuum, at 0 K, with the film strained to the substrate. Indices are on the axes of each space group's standard setting. Each crystal was relaxed beforehand in r²SCAN+rVV10 in VASP. The learned potential PET-MAD ranked its faces and endings, and with D3 chose the arrangement, and but for magnetic metals and some other magnets set the film's thinning and inner displacements and each slab's far face, which DFT holds as they are. r²SCAN+rVV10 in our DFT code (PAW, 480 eV, dipole correction) relaxed up to 6 Å on each side of the interface, and the same atoms of each slab alone, for up to three pairs of endings. The values are those of the pair with the highest work of separation less the cost of its two cuts, which is the potential's less what the bare slabs gain in DFT. Band edges are those of the unstrained bulk crystals in HSE06, plus any spin–orbit shift from r²SCAN in VASP, lined up by the atoms' potentials in each slab's middle, and followed to the interface along any field there.", "check_against_measurements": {"summary": "The valence offsets were compared with published measurements on 103 pairs, whatever face was measured, and the conduction offsets on 40, many of them derived from measured gaps. They were 0.91 and 0.93 eV off (root mean square). Half of the valence offsets were within 0.38 eV, but 19 missed by over 1 eV, and the worst by 3.9 eV. Sorted afterwards, those with a face that is said to be made neutral by a partly filled plane, or with a warning of a field, did no better than predicting no change, and those with a gap of over 6 eV were about 1.2 eV off. The work and the dipole are unchecked. About a fifth of the library was added after this comparison: most of its magnets, ordered alloys and semimetals, every crystal of over 24 atoms, and those with Pr, Nd or a noble gas.", "properties": {"valence offset": {"bar": "missed, with a mean error in a change of 0.92 eV, against a bar of 0.35 and 1.76 for predicting no change", "least_change_taken_as_resolved": "0.95 eV"}, "conduction offset": {"bar": "missed, with a mean error in a change of 0.70 eV, against a bar of 0.35 and 1.42 for predicting no change", "least_change_taken_as_resolved": "0.95 eV"}}}, "known_limit": "Our DFT code often warns that a k-mesh, which is shifted off Γ, lacks the crystal's symmetry. For 107 bulk crystals with that warning, the HSE06 gaps were within 0.1 eV of VASP's. Its effect on the slabs is untested.", "warnings": ["Nothing tests how far the two crystals would react in time, or whether this interface could be grown. Other faces, endings or oxygen contents can give very different values."], "caution": "Some of these results are doubtful; see the notes after them.", "substrate": {"formula": "SrN6", "space_group": "Fddd", "lattice_lengths_A": [6.105, 11.567, 11.611], "face": "(011)", "cells_in_the_ending": 1, "outer_planes_before_relaxing": "N₂, N₂ at 0.5 Å, N₂ at 1.1 Å, Sr₂ at 1.6 Å", "on_the_relaxed_bare_face": "each element's outermost atom lies at a depth of 0.0 Å for N and 1.5 Å for Sr", "hse06_gap_eV": 4.91, "r2scan_rvv10_gap_without_spin_orbit_coupling_eV": 4.04, "spin_orbit_coupling_included": true, "bare_ionisation_energy_eV": 7.14, "bare_electron_affinity_eV": 2.22}, "film": {"formula": "SrCl2", "space_group": "Fm-3m", "lattice_lengths_A": [6.962, 6.962, 6.962], "face": "(110)", "cells_in_the_ending": 1, "outer_planes_before_relaxing": "SrCl₂, SrCl₂ at 2.5 Å", "on_the_relaxed_bare_face": "each element's outermost atom lies at a depth of 0.0 Å for Cl and 0.3 Å for Sr", "note": "The lattice lengths are the unstrained crystal's, and the bare levels the strained film's.", "hse06_gap_eV": 6.65, "r2scan_rvv10_gap_without_spin_orbit_coupling_eV": 5.85, "spin_orbit_coupling_included": true, "bare_ionisation_energy_eV": 7.26, "bare_electron_affinity_eV": 0.61}, "fit": "3 cells of SrCl₂(110) on 2 of SrN₆(011), with [1-1-2] along [01-1], in 100.1 Å² and 212 atoms; the film is strained by +1.2% and −3.9% in the plane and +1.3% along its normal", "values": {"valence_offset_eV": -0.94, "conduction_offset_eV": 0.79, "work_of_separation_J_per_m2": 0.37, "shortest_distance_across_A": 2.59, "interface_dipole_eV": -0.82, "alignment": "straddling (type I), with the lower conduction edge in SrN₆ and the higher valence edge in SrN₆"}, "standard_errors": {}, "definitions": {"valence_offset_eV": "The film's valence edge less the substrate's.", "conduction_offset_eV": "The film's conduction edge less the substrate's.", "work_of_separation_J_per_m2": "The energy to part the interface into two relaxed slabs, with the film still strained.", "shortest_distance_across_A": "The shortest distance between an atom of the substrate and one of the film.", "interface_dipole_eV": "How far joining raises the film's levels against the substrate's, from where a common vacuum level puts them."}, "search": ["the learned potential PET-MAD, with D3's dispersion, relaxed 32 placings, and has a work of separation of 0.32 J/m² for this one", "SrN₆ ends, before relaxing and in one cell of its face, in N₂, N₂ at 0.5 Å, N₂ at 1.1 Å, Sr₂ at 1.6 Å", "SrCl₂ ends, before relaxing and in one cell of its face, in SrCl₂, SrCl₂ at 2.5 Å"], "other_endings": [], "bonding": "shortest distance across 2.59 Å (Sr–N, the film's atom first); contacts within 1.17 times their covalent radii and 0.7 Å of both atoms' shortest: Sr–N 4.0 per nm² at 2.59–2.76 Å, Cl–Sr 3.0 per nm² at 2.92–3.37 Å", "structure": {"cell_A": [[0.0, 8.195, 0.0], [-12.21, 0.0, 0.0], [0.0, 0.0, 53.76]], "symbols": "N N N N N N Sr Sr N N N N N N N N N N N N Sr Sr N N N N N N N N N N N N Sr Sr N N N N N N N N N N N N Sr Sr N N N N N N N N N N N N Sr Sr N N N N N N N N N N N N Sr Sr N N N N N N N N N N N N Sr Sr N N N N N N N N N N N N Sr Sr N N N N N N N N N N N N Sr Sr N N N N N N N N N N N N Sr Sr N N N N N N Sr Cl Cl Sr Cl Cl Sr Cl Cl Sr Cl Cl Sr Cl Cl Sr Cl Cl Sr Cl Cl Sr Cl Cl Sr Cl Cl Sr Cl Cl Sr Cl Cl Sr Cl Cl Sr Cl Cl Sr Cl Cl Sr Cl Cl Sr Cl Cl Sr Cl Cl Sr Cl Cl Sr Cl Cl Sr Cl Cl Sr Cl Cl Sr Cl Cl Sr Cl Cl Sr Cl Cl", "substrate_atoms": 140, "positions_from_the_learned_potential_A": [[-5.53, 3.42, 7.36], [-5.15, 7.52, 7.38], [-4.55, 2.92, 7.72], [-0.03, 7.01, 7.73], [-3.54, 2.42, 8.08], [-1.04, 6.51, 8.09], [-1.51, 3.97, 8.85], [-3.07, 8.06, 8.85], [-0.91, 1.39, 9.34], [-3.67, 5.48, 9.34], [-0.0, 0.88, 9.87], [-4.58, 4.98, 9.87], [-5.2, 0.36, 10.39], [-5.49, 4.45, 10.39], [-2.42, 7.64, 11.4], [-2.16, 3.55, 11.4], [-1.53, 7.1, 11.93], [-3.05, 3.01, 11.93], [-0.64, 6.59, 12.49], [-3.94, 2.49, 12.49], [-4.58, 8.15, 12.95], [-0.0, 4.05, 12.95], [-3.94, 5.61, 13.42], [-0.64, 1.51, 13.42], [-3.05, 5.08, 13.98], [-1.53, 0.98, 13.98], [-2.16, 4.52, 14.51], [-2.41, 0.42, 14.51], [-5.47, 3.6, 15.49], [-5.22, 7.69, 15.49], [-4.58, 3.04, 16.03], [-0.0, 7.14, 16.03], [-3.69, 2.51, 16.58], [-0.89, 6.6, 16.58], [-1.53, 4.07, 17.05], [-3.05, 8.16, 17.05], [-0.89, 1.53, 17.52], [-3.69, 5.63, 17.52], [-0.0, 1.0, 18.07], [-4.58, 5.09, 18.07], [-5.22, 0.44, 18.61], [-5.47, 4.54, 18.61], [-2.41, 7.71, 19.59], [-2.16, 3.61, 19.59], [-1.53, 7.15, 20.12], [-3.05, 3.05, 20.12], [-0.64, 6.62, 20.68], [-3.94, 2.52, 20.68], [-4.58, 8.18, 21.15], [-0.0, 4.08, 21.15], [-3.95, 5.64, 21.64], [-0.62, 1.51, 21.69], [-3.04, 5.15, 22.18], [-1.54, 1.0, 22.21], [-2.13, 4.62, 22.69], [-2.45, 0.47, 22.7], [-5.46, 3.6, 23.63], [-5.21, 7.9, 23.8], [-4.52, 3.12, 24.13], [-12.16, 7.16, 24.24], [-3.59, 2.68, 24.67], [-0.94, 6.79, 24.73], [-1.43, 4.24, 25.24], [-3.09, 0.16, 25.38], [-0.91, 1.68, 25.33], [-3.6, 5.78, 25.69], [-6.09, 1.49, 26.42], [-4.47, 5.11, 26.09], [-5.11, 1.34, 27.02], [-5.3, 4.4, 26.5], [-11.64, 3.42, 7.36], [-11.26, 7.52, 7.38], [-10.66, 2.92, 7.72], [-6.13, 7.01, 7.73], [-9.64, 2.42, 8.08], [-7.15, 6.51, 8.09], [-7.62, 3.97, 8.85], [-9.18, 8.06, 8.85], [-7.02, 1.39, 9.34], [-9.78, 5.48, 9.34], [-6.11, 0.88, 9.87], [-10.68, 4.98, 9.87], [-11.3, 0.36, 10.39], [-11.59, 4.45, 10.39], [-8.52, 7.64, 11.4], [-8.27, 3.55, 11.4], [-7.63, 7.1, 11.93], [-9.16, 3.01, 11.93], [-6.74, 6.59, 12.49], [-10.05, 2.49, 12.49], [-10.68, 8.15, 12.95], [-6.1, 4.05, 12.95], [-10.05, 5.61, 13.42], [-6.74, 1.51, 13.42], [-9.16, 5.08, 13.98], [-7.63, 0.98, 13.98], [-8.27, 4.52, 14.51], [-8.52, 0.42, 14.51], [-11.57, 3.6, 15.49], [-11.32, 7.69, 15.49], [-10.68, 3.04, 16.03], [-6.1, 7.14, 16.03], [-9.8, 2.51, 16.58], [-6.99, 6.6, 16.58], [-7.63, 4.07, 17.05], [-9.16, 8.16, 17.05], [-6.99, 1.53, 17.52], [-9.79, 5.63, 17.52], [-6.1, 1.0, 18.07], [-10.68, 5.09, 18.07], [-11.32, 0.44, 18.61], [-11.57, 4.54, 18.61], [-8.52, 7.71, 19.59], [-8.27, 3.61, 19.59], [-7.63, 7.15, 20.12], [-9.16, 3.05, 20.12], [-6.74, 6.62, 20.68], [-10.05, 2.52, 20.68], [-10.68, 8.18, 21.15], [-6.1, 4.08, 21.15], [-10.01, 5.63, 21.51], [-6.77, 1.52, 21.6], [-9.14, 5.15, 22.12], [-7.64, 1.0, 22.19], [-8.26, 4.64, 22.7], [-8.51, 0.46, 22.74], [-11.48, 3.74, 23.61], [-11.17, 7.55, 23.76], [-10.61, 3.18, 24.15], [-6.09, 7.31, 24.32], [-9.73, 2.66, 24.72], [-6.95, 6.75, 24.87], [-7.56, 4.17, 25.18], [-9.12, 0.12, 25.36], [-7.08, 1.66, 25.8], [-9.27, 5.77, 26.51], [-0.06, 1.17, 25.94], [-10.34, 5.25, 26.44], [-11.43, 0.62, 26.55], [-11.37, 4.75, 26.37], [-8.33, 1.96, 46.08], [-5.33, 1.96, 46.39], [-7.25, 7.42, 46.4], [-8.33, 6.05, 43.93], [-9.38, 0.6, 43.79], [-7.28, 3.31, 43.78], [-8.33, 1.95, 41.33], [-5.29, 1.98, 41.34], [-7.29, 7.39, 41.33], [-8.33, 6.05, 38.84], [-9.36, 0.61, 38.84], [-7.29, 3.29, 38.84], [-8.33, 1.95, 36.35], [-5.29, 1.98, 36.35], [-7.29, 7.39, 36.35], [-8.33, 6.05, 33.85], [-9.36, 0.61, 33.85], [-7.29, 3.29, 33.85], [-8.28, 1.96, 31.26], [-5.23, 1.92, 31.23], [-7.3, 7.44, 31.49], [-8.36, 6.06, 29.13], [-9.15, 0.59, 28.7], [-7.43, 3.38, 28.77], [-0.19, 4.69, 46.08], [-9.4, 4.7, 46.39], [-11.32, 1.95, 46.4], [-0.19, 0.59, 43.93], [-1.24, 3.33, 43.79], [-11.35, 6.04, 43.78], [-0.19, 4.68, 41.33], [-9.36, 4.71, 41.34], [-11.36, 1.92, 41.33], [-0.19, 0.58, 38.84], [-1.22, 3.34, 38.84], [-11.36, 6.02, 38.84], [-0.19, 4.68, 36.35], [-9.36, 4.71, 36.35], [-11.36, 1.92, 36.35], [-0.19, 0.58, 33.85], [-1.22, 3.34, 33.85], [-11.36, 6.02, 33.85], [-0.25, 4.73, 31.36], [-9.35, 4.66, 31.49], [-11.33, 2.0, 31.36], [-12.19, 0.59, 29.04], [-1.52, 3.34, 28.41], [-11.31, 6.09, 29.16], [-4.26, 7.42, 46.08], [-1.26, 7.43, 46.39], [-3.18, 4.68, 46.4], [-4.26, 3.32, 43.93], [-5.31, 6.07, 43.79], [-3.21, 0.58, 43.78], [-4.26, 7.41, 41.33], [-1.22, 7.44, 41.34], [-3.22, 4.66, 41.33], [-4.26, 3.32, 38.84], [-5.29, 6.08, 38.84], [-3.22, 0.56, 38.84], [-4.26, 7.41, 36.35], [-1.22, 7.44, 36.35], [-3.22, 4.66, 36.35], [-4.26, 3.32, 33.85], [-5.29, 6.08, 33.85], [-3.22, 0.56, 33.85], [-4.23, 7.35, 31.29], [-1.27, 7.51, 31.44], [-3.21, 4.59, 31.31], [-4.47, 3.34, 28.8], [-5.42, 6.2, 28.98], [-2.6, 8.14, 28.29]], "relaxed_positions_A": [[-5.53, 3.42, 7.36], [-5.15, 7.52, 7.38], [-4.55, 2.92, 7.72], [-0.03, 7.01, 7.73], [-3.54, 2.42, 8.08], [-1.04, 6.51, 8.09], [-1.51, 3.97, 8.85], [-3.07, 8.06, 8.85], [-0.91, 1.39, 9.34], [-3.67, 5.48, 9.34], [-0.0, 0.88, 9.87], [-4.58, 4.98, 9.87], [-5.2, 0.36, 10.39], [-5.49, 4.45, 10.39], [-2.42, 7.64, 11.4], [-2.16, 3.55, 11.4], [-1.53, 7.1, 11.93], [-3.05, 3.01, 11.93], [-0.64, 6.59, 12.49], [-3.94, 2.49, 12.49], [-4.58, 8.15, 12.95], [0.0, 4.05, 12.95], [-3.94, 5.61, 13.42], [-0.64, 1.51, 13.42], [-3.05, 5.08, 13.98], [-1.53, 0.98, 13.98], [-2.16, 4.52, 14.51], [-2.41, 0.42, 14.51], [-5.47, 3.6, 15.49], [-5.22, 7.69, 15.49], [-4.58, 3.04, 16.03], [0.0, 7.14, 16.03], [-3.69, 2.51, 16.58], [-0.89, 6.6, 16.58], [-1.53, 4.07, 17.05], [-3.05, 8.16, 17.05], [-0.89, 1.53, 17.52], [-3.69, 5.63, 17.52], [0.0, 1.0, 18.07], [-4.58, 5.09, 18.07], [-5.22, 0.44, 18.61], [-5.47, 4.54, 18.61], [-2.41, 7.71, 19.59], [-2.16, 3.61, 19.59], [-1.53, 7.15, 20.12], [-3.05, 3.05, 20.12], [-0.64, 6.62, 20.68], [-3.94, 2.52, 20.68], [-4.58, 8.18, 21.15], [0.0, 4.08, 21.15], [-3.95, 5.66, 21.65], [-0.62, 1.53, 21.71], [-3.03, 5.15, 22.19], [-1.54, 1.01, 22.21], [-2.13, 4.62, 22.7], [-2.45, 0.47, 22.7], [-5.48, 3.59, 23.62], [-5.23, 7.89, 23.77], [-4.53, 3.1, 24.11], [-12.15, 7.12, 24.21], [-3.59, 2.65, 24.63], [-0.94, 6.77, 24.7], [-1.45, 4.24, 25.24], [-3.08, 0.15, 25.33], [-0.89, 1.68, 25.28], [-3.63, 5.78, 25.6], [-6.05, 1.47, 26.45], [-4.48, 5.11, 26.06], [-5.06, 1.34, 27.06], [-5.3, 4.4, 26.51], [-11.64, 3.42, 7.36], [-11.26, 7.52, 7.38], [-10.66, 2.92, 7.72], [-6.13, 7.01, 7.73], [-9.64, 2.42, 8.08], [-7.15, 6.51, 8.09], [-7.62, 3.97, 8.85], [-9.18, 8.06, 8.85], [-7.02, 1.39, 9.34], [-9.78, 5.48, 9.34], [-6.11, 0.88, 9.87], [-10.68, 4.98, 9.87], [-11.3, 0.36, 10.39], [-11.59, 4.45, 10.39], [-8.52, 7.64, 11.4], [-8.27, 3.55, 11.4], [-7.63, 7.1, 11.93], [-9.16, 3.01, 11.93], [-6.74, 6.59, 12.49], [-10.05, 2.49, 12.49], [-10.68, 8.15, 12.95], [-6.1, 4.05, 12.95], [-10.05, 5.61, 13.42], [-6.74, 1.51, 13.42], [-9.16, 5.08, 13.98], [-7.63, 0.98, 13.98], [-8.27, 4.52, 14.51], [-8.52, 0.42, 14.51], [-11.57, 3.6, 15.49], [-11.32, 7.69, 15.49], [-10.68, 3.04, 16.03], [-6.1, 7.14, 16.03], [-9.8, 2.51, 16.58], [-6.99, 6.6, 16.58], [-7.63, 4.07, 17.05], [-9.16, 8.16, 17.05], [-6.99, 1.53, 17.52], [-9.79, 5.63, 17.52], [-6.1, 1.0, 18.07], [-10.68, 5.09, 18.07], [-11.32, 0.44, 18.61], [-11.57, 4.54, 18.61], [-8.52, 7.71, 19.59], [-8.27, 3.61, 19.59], [-7.63, 7.15, 20.12], [-9.16, 3.05, 20.12], [-6.74, 6.62, 20.68], [-10.05, 2.52, 20.68], [-10.68, 8.18, 21.15], [-6.1, 4.08, 21.15], [-10.0, 5.64, 21.5], [-6.78, 1.54, 21.6], [-9.14, 5.16, 22.13], [-7.64, 1.01, 22.19], [-8.27, 4.66, 22.74], [-8.51, 0.46, 22.76], [-11.46, 3.74, 23.62], [-11.14, 7.49, 23.75], [-10.6, 3.18, 24.16], [-6.08, 7.3, 24.32], [-9.73, 2.64, 24.74], [-6.93, 6.72, 24.89], [-7.56, 4.14, 25.21], [-9.11, 0.11, 25.36], [-7.04, 1.62, 25.83], [-9.24, 5.8, 26.52], [-0.05, 1.16, 25.91], [-10.33, 5.31, 26.41], [-11.44, 0.61, 26.54], [-11.37, 4.83, 26.32], [-8.33, 1.98, 46.08], [-5.33, 1.99, 46.39], [-7.25, 7.44, 46.4], [-8.33, 6.08, 43.93], [-9.38, 0.63, 43.79], [-7.28, 3.34, 43.78], [-8.33, 1.98, 41.33], [-5.29, 2.01, 41.34], [-7.29, 7.42, 41.33], [-8.33, 6.08, 38.84], [-9.36, 0.64, 38.84], [-7.29, 3.32, 38.84], [-8.33, 1.98, 36.35], [-5.29, 2.01, 36.35], [-7.29, 7.42, 36.35], [-8.33, 6.08, 33.85], [-9.36, 0.64, 33.85], [-7.29, 3.32, 33.85], [-8.3, 1.98, 31.25], [-5.24, 1.93, 31.22], [-7.31, 7.46, 31.5], [-8.38, 6.07, 29.13], [-9.17, 0.58, 28.69], [-7.48, 3.39, 28.72], [-0.19, 4.72, 46.08], [-9.4, 4.72, 46.39], [-11.32, 1.98, 46.4], [-0.19, 0.62, 43.93], [-1.24, 3.36, 43.79], [-11.35, 6.07, 43.78], [-0.19, 4.71, 41.33], [-9.36, 4.74, 41.34], [-11.36, 1.95, 41.33], [-0.19, 0.61, 38.84], [-1.22, 3.37, 38.84], [-11.36, 6.05, 38.84], [-0.19, 4.71, 36.35], [-9.36, 4.74, 36.35], [-11.36, 1.95, 36.35], [-0.19, 0.61, 33.85], [-1.22, 3.37, 33.85], [-11.36, 6.05, 33.85], [-0.23, 4.76, 31.41], [-9.34, 4.68, 31.5], [-11.36, 2.02, 31.32], [-12.21, 0.55, 29.01], [-1.63, 3.24, 28.23], [-11.32, 6.04, 29.16], [-4.26, 7.45, 46.08], [-1.26, 7.45, 46.39], [-3.18, 4.71, 46.4], [-4.26, 3.35, 43.93], [-5.31, 6.09, 43.79], [-3.21, 0.6, 43.78], [-4.26, 7.44, 41.33], [-1.22, 7.47, 41.34], [-3.22, 4.68, 41.33], [-4.26, 3.34, 38.84], [-5.29, 6.1, 38.84], [-3.22, 0.59, 38.84], [-4.26, 7.44, 36.35], [-1.22, 7.47, 36.35], [-3.22, 4.68, 36.35], [-4.26, 3.34, 33.85], [-5.29, 6.1, 33.85], [-3.22, 0.59, 33.85], [-4.25, 7.36, 31.31], [-1.29, 7.54, 31.44], [-3.19, 4.6, 31.29], [-4.51, 3.41, 28.81], [-5.45, 6.24, 28.98], [-2.49, 7.85, 28.15]], "largest_force_eV_per_A": 0.048}, "notes_on_the_results": {"warnings": ["The joined cell has rearranged, moving an atom of Cl in SrCl₂ by 1.4 Å, and another search could end elsewhere."]}, "run_times": ["structure search with the learned potential PET-MAD and D3 (212 atoms): 1,158 s on 16 vCPUs (AMD EPYC).", "r²SCAN+rVV10 potentials and edges of a bulk crystal in our DFT code, 2 runs (3 to 14 atoms): 4 to 7 s each on 16 vCPUs (AMD EPYC).", "HSE06 band edges of a bulk crystal in our DFT code, 2 runs (3 to 14 atoms): 5 to 13 s each on 16 vCPUs (AMD EPYC).", "r²SCAN+rVV10 relaxation of a slab in our DFT code, 3 runs (72 to 212 atoms): 40 to 338 s each on 16 vCPUs (AMD EPYC, Intel Xeon).", "r²SCAN+rVV10 single point of a slab in our DFT code, 3 runs (72 to 212 atoms): 48 to 201 s each on 16 vCPUs (AMD EPYC)."]}